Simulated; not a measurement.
{"series": "The (01-11) films of Ta2N (anti-CdI2 type) with both faces ending in Ta that, as cut, lies 0.18 Å above the next layer, of N", "what_changes": "the thickness", "about": "These values are gathered from the members' own records, and the series may have further members that aren't given here. A pair of members is compared in the methods that have both. The methods disagree on it if two put it in opposite orders, each by more than any stated margin, and it's otherwise too close to tell if one is within that margin. Signs are counted likewise. A percentage is null where the mean size is within the margin. Agreement between methods doesn't show that they're right.", "quantities": [{"quantity": "the ballistic conductance per area along [2-1-10], in 1/(fΩ m²)", "methods_and_checks": ["Plane-wave DFT in VASP, for perfect, free-standing cuts through the crystal, relaxed in r²SCAN in their shortest repeat, and scaled to each other method's lattice. PBEsol+SOC has spin–orbit coupling. Sizes are nominal. The ballistic conductance counts the open channels at 300 K, and isn't a resistivity. It hasn't been checked against measurements."], "members": [{"member": "0.47 nm, of Ta4N2", "note": "In PBEsol and PBEsol+SOC the conductance changes by over half within 0.1 eV of the chemical potential, so a small error in the levels would move it much.", "r²SCAN": 0.579, "PBEsol": 0.548, "RPBE": 0.556, "PBEsol+SOC": 0.463}, {"member": "0.70 nm, of Ta6N3", "r²SCAN": 0.506, "PBEsol": 0.483, "RPBE": 0.48, "PBEsol+SOC": 0.437}, {"member": "1.17 nm, of Ta10N5", "r²SCAN": 0.68, "PBEsol": 0.661, "RPBE": 0.652, "PBEsol+SOC": 0.557}, {"member": "1.87 nm, of Ta16N8", "r²SCAN": 0.614, "PBEsol": 0.618, "RPBE": 0.605, "PBEsol+SOC": 0.557}], "agreement": {"margin": 0.02, "all methods": {"on_each_member's_sign": {"agree": 4, "disagree": 0}, "on_each_pair's_order": {"agree": 5, "disagree": 0, "too_close_to_tell": 1}}, "PBEsol against r²SCAN": {"on_each_member's_sign": {"agree": 4, "disagree": 0}, "on_each_pair's_order": {"agree": 6, "disagree": 0}, "mean_difference": -0.0172, "mean_absolute_difference_as_percent_of_the_mean_size": 3.2, "mean_absolute_difference_in_changes_between_members_as_percent_of_their_mean_size": 19.6}, "RPBE against r²SCAN": {"on_each_member's_sign": {"agree": 4, "disagree": 0}, "on_each_pair's_order": {"agree": 6, "disagree": 0}, "mean_difference": -0.0215, "mean_absolute_difference_as_percent_of_the_mean_size": 3.6, "mean_absolute_difference_in_changes_between_members_as_percent_of_their_mean_size": 10.8}, "PBEsol+SOC against r²SCAN": {"on_each_member's_sign": {"agree": 4, "disagree": 0}, "on_each_pair's_order": {"agree": 5, "disagree": 0, "too_close_to_tell": 1}, "mean_difference": -0.0912, "mean_absolute_difference_as_percent_of_the_mean_size": 15.3, "mean_absolute_difference_in_changes_between_members_as_percent_of_their_mean_size": 44.0}}}, {"quantity": "the ballistic conductance per area along [11-2-3], in 1/(fΩ m²)", "methods_and_checks": ["Plane-wave DFT in VASP, for perfect, free-standing cuts through the crystal, relaxed in r²SCAN in their shortest repeat, and scaled to each other method's lattice. PBEsol+SOC has spin–orbit coupling. Sizes are nominal. The ballistic conductance counts the open channels at 300 K, and isn't a resistivity. It hasn't been checked against measurements."], "members": [{"member": "0.47 nm, of Ta4N2", "note": "In PBEsol and PBEsol+SOC the conductance changes by over half within 0.1 eV of the chemical potential, so a small error in the levels would move it much.", "r²SCAN": 0.769, "PBEsol": 0.686, "RPBE": 0.718, "PBEsol+SOC": 0.521}, {"member": "0.70 nm, of Ta6N3", "r²SCAN": 0.505, "PBEsol": 0.459, "RPBE": 0.469, "PBEsol+SOC": 0.434}, {"member": "1.17 nm, of Ta10N5", "r²SCAN": 0.576, "PBEsol": 0.553, "RPBE": 0.564, "PBEsol+SOC": 0.505}, {"member": "1.87 nm, of Ta16N8", "r²SCAN": 0.591, "PBEsol": 0.582, "RPBE": 0.573, "PBEsol+SOC": 0.521}], "agreement": {"margin": 0.03, "all methods": {"on_each_member's_sign": {"agree": 4, "disagree": 0}, "on_each_pair's_order": {"agree": 3, "disagree": 0, "too_close_to_tell": 3}}, "PBEsol against r²SCAN": {"on_each_member's_sign": {"agree": 4, "disagree": 0}, "on_each_pair's_order": {"agree": 5, "disagree": 0, "too_close_to_tell": 1}, "mean_difference": -0.0402, "mean_absolute_difference_as_percent_of_the_mean_size": 6.6, "mean_absolute_difference_in_changes_between_members_as_percent_of_their_mean_size": 30.4}, "RPBE against r²SCAN": {"on_each_member's_sign": {"agree": 4, "disagree": 0}, "on_each_pair's_order": {"agree": 5, "disagree": 0, "too_close_to_tell": 1}, "mean_difference": -0.0293, "mean_absolute_difference_as_percent_of_the_mean_size": 4.8, "mean_absolute_difference_in_changes_between_members_as_percent_of_their_mean_size": 16.7}, "PBEsol+SOC against r²SCAN": {"on_each_member's_sign": {"agree": 4, "disagree": 0}, "on_each_pair's_order": {"agree": 3, "disagree": 0, "too_close_to_tell": 3}, "mean_difference": -0.115, "mean_absolute_difference_as_percent_of_the_mean_size": 18.8, "mean_absolute_difference_in_changes_between_members_as_percent_of_their_mean_size": 66.2}}}, {"quantity": "the excess energy over the bulk and any surplus element, for the nominal surface, as a mean of both faces, in J/m²", "methods_and_checks": ["Plane-wave DFT in VASP, for perfect, free-standing cuts through the crystal, relaxed in r²SCAN in their shortest repeat, and scaled to each other method's lattice. PBEsol+SOC has spin–orbit coupling. Sizes are nominal. The ballistic conductance counts the open channels at 300 K, and isn't a resistivity. It hasn't been checked against measurements."], "members": [{"member": "0.47 nm, of Ta4N2", "note": "In PBEsol and PBEsol+SOC the conductance changes by over half within 0.1 eV of the chemical potential, so a small error in the levels would move it much.", "r²SCAN": 1.98, "PBEsol": 2.17, "RPBE": 1.68}, {"member": "0.70 nm, of Ta6N3", "r²SCAN": 1.89, "PBEsol": 2.07, "RPBE": 1.59}, {"member": "1.17 nm, of Ta10N5", "r²SCAN": 1.95, "PBEsol": 2.12, "RPBE": 1.63}, {"member": "1.87 nm, of Ta16N8", "r²SCAN": 1.96, "PBEsol": 2.13, "RPBE": 1.64}], "agreement": {"margin": 0.03, "all methods": {"on_each_member's_sign": {"agree": 4, "disagree": 0}, "on_each_pair's_order": {"agree": 3, "disagree": 0, "too_close_to_tell": 3}}, "PBEsol against r²SCAN": {"on_each_member's_sign": {"agree": 4, "disagree": 0}, "on_each_pair's_order": {"agree": 3, "disagree": 0, "too_close_to_tell": 3}, "mean_difference": 0.177, "mean_absolute_difference_as_percent_of_the_mean_size": 9.1, "mean_absolute_difference_in_changes_between_members_as_percent_of_their_mean_size": 25.0}, "RPBE against r²SCAN": {"on_each_member's_sign": {"agree": 4, "disagree": 0}, "on_each_pair's_order": {"agree": 3, "disagree": 0, "too_close_to_tell": 3}, "mean_difference": -0.31, "mean_absolute_difference_as_percent_of_the_mean_size": 15.9, "mean_absolute_difference_in_changes_between_members_as_percent_of_their_mean_size": 28.6}}}]}